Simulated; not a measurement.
{"formula": "Mg4IrSn", "space_group": "P-1", "property": "plasma frequency and Fermi velocity", "method": {"name": "r²SCAN", "program": "The DFT code and BoltzTraP2 26.3.1", "known_error": "In our tests on 28 metals, its plasma frequencies missed the measured ones by 13% in the median and were mostly too high, most of all in the magnets Fe and FeSn, at 1.7 and 2.6 times the measured."}, "notes": ["BoltzTraP2 interpolated the bands from 8980 irreducible k-points. The sums over the Fermi surface are at 300 K, without spin–orbit coupling. The plasma frequency is Drude's, unscreened. All electrons are taken to have one mean free path λ, which isn't calculated. Correlations that make electrons heavier are left out."], "structure": {"cell": {"a": 5.48, "b": 7.343, "c": 7.682, "alpha": 115.79, "beta": 102.98, "gamma": 96.32}, "sites": [["Mg", "2i", 0.0259, 0.2771, 0.4663], ["Mg", "2i", 0.1365, 0.2045, 0.8364], ["Mg", "2i", 0.3729, 0.63, 0.2691], ["Mg", "2i", 0.4321, 0.0808, 0.2245], ["Ir", "2i", 0.2734, 0.0037, 0.4972], ["Sn", "2i", 0.2211, 0.6551, 0.8762]], "relaxed_in": "r²SCAN", "starting_structure": "a guess, made by putting other elements into a known structure and scaling its cell"}, "values": {"plasma_frequency_eV": 2.41, "rms_fermi_velocity_1e5_m_per_s": 3.86, "resistivity_times_mean_free_path_1e-16_ohm_m2": 36.4, "lowest_plasma_frequency_eV": 2.03, "highest_plasma_frequency_eV": 2.8, "resistivity_times_mean_free_path_along_best_axis_1e-16_ohm_m2": 28.9, "resistivity_times_mean_free_path_along_worst_axis_1e-16_ohm_m2": 46.2}, "ground_state": {"method": "r²SCAN", "program": "dft", "energy_above_hull_meV_per_atom": 92, "magnetic_order": "none"}, "notes_on_the_results": {"notes": ["The plasma frequency is 2.80 eV at 11° from [110], 2.32 at 15° from [011] and 2.03 at 22° from [1−10], with a root mean square of 2.41. On their own k-mesh, these sums have 0.33 states per eV and atom at the Fermi level.", "The resistivity times λ is 28.9 × 10⁻¹⁶ Ω m² at 22° from [110], 38.3 at 16° from [011] and 46.2 at 11° from [1−11], with a harmonic mean of 36.4.", "The remaining notes are on the crystal's structure and ground state.", "The crystal's relaxation began in space group C2/c with 12 atoms in the primitive cell, and didn't keep that symmetry."]}, "run_times": {"this_property": ["r²SCAN single point with band energies, 14 runs (12 atoms, 175 k-points): from 12 s (bands at 164 k-points) to 70 s (bands at 1,796 k-points) on 16 vCPUs (AMD EPYC), summing to 9.1 min.", "BoltzTraP2, band interpolation and Boltzmann transport, 3 runs (12 atoms, 6 bands): from 4 s (164 irreducible k-points) to 7 s (1,123 irreducible k-points) on 4 vCPUs (AMD EPYC), summing to 15 s.", "BoltzTraP2, band interpolation and Boltzmann transport, 2 runs (12 atoms, 6 bands): 21 s (3,188 irreducible k-points) and 3.3 min (8,980 irreducible k-points) on 32 vCPUs.", "Together these used 4.4 vCPU-hours."]}}